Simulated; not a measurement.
{"formula": "Y(SeO3)2", "space_group": "P2_1/c", "property": "band gap", "method": {"name": "HSE06, without phonons or spin–orbit coupling", "program": "dft", "known_error": "We have no test on such magnets, and in our tests on 44 magnetic insulators of 3d metals HSE06 missed the measured gap by 0.7 eV on average."}, "notes": ["HSE06's band edges were sought on its k-mesh, at points where the ground state's bands lie at or near their edges, and where its own levels pointed to a narrower gap. So a place that symmetry doesn't fix is usually taken from those bands, and is only rough.", "Coordinates of k are in the reciprocal axes of the conventional cell.", "The remaining notes are on the crystal's structure and ground state.", "r²SCAN can choose the wrong magnetic order, or give one to a crystal that really has none."], "values": {"band_gap_eV": 1.4, "gap_type": "indirect", "valence_top_at": "near k = (0.33, 0, −0.17)", "conduction_bottom_at": "zone-boundary point k = (0, 0, 0.5)", "least_direct_gap_eV": 1.48, "least_direct_gap_at": "near k = (0.33, 0, 0)", "sizes_of_the_largest_moments_within_atomic_spheres_μB": {"O": 0.18}}, "structure": {"cell": {"a": 6.953, "b": 10.788, "c": 8.789, "beta": 127.39}, "sites": [["Y", "4e", 0.2455, 0.0894, 0.4918], ["Se", "4e", 0.1807, 0.7101, 0.9183], ["Se", "4e", 0.2781, 0.0896, 0.0873], ["O", "4e", 0.0004, 0.0969, 0.5902], ["O", "4e", 0.0266, 0.7579, 0.1821], ["O", "4e", 0.1217, 0.0835, 0.1748], ["O", "4e", 0.3939, 0.6047, 0.9649], ["O", "4e", 0.4262, 0.2243, 0.1581], ["O", "4e", 0.4921, 0.519, 0.6904]], "relaxed_in": "r²SCAN", "starting_structure": "a guess, made by putting other elements into another crystal's structure, and relaxing or resizing it with learned potentials"}, "ground_state": {"method": "r²SCAN", "program": "dft", "energy_above_hull_meV_per_atom": 86, "band_gap_eV": 0.59, "magnetic_order": "antiferromagnetic"}, "run_times": {"this_property": ["HSE06 single point with band energies (36 atoms, 12 k-points, bands at 8 k-points, spin-polarised): 3.0 min on 16 vCPUs (AMD EPYC)."]}}